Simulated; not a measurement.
{"property": "segregation of a dopant, solute or vacancy to a planar fault", "host": "Au", "host_structure": "fcc", "fault": "top of the slip by 1/6[1 1 -2] on (1 1 1)", "guest": "La on a site of Au", "series": ["Guests on sites of Au at the top of the slip by 1/6[1 1 -2] on (1 1 1) in fcc Au"], "definition": "A segregation energy is that of the cell with the guest at a site, less that with it at the reference, 10.8 Å from the fault's middle. A negative one means that the fault binds the guest. The crystal has slipped by 0.55 of the vector, where its energy is highest, so a negative one lowers the barrier to slip.", "method": "r²SCAN, with plane waves and PAW, in a fixed periodic cell of 108 sites, in which the faults lie 22 Å apart and the guest 10.1 Å from its images. The learned potential PET-MAD, which knows no charge, relaxed 15 starts, with the guest or its neighbours pushed off each site. r²SCAN relaxed every atom, from each ideal site, keeping each start's symmetry, with each atomic plane's centre held sideways. The plane waves faded out smoothly about a cutoff of 420 eV, with Gaussian smearing of 0.2 eV, and energies are taken to zero width. It was relaxed on 4×4×1 k-points, and its energy is on 6×6×2. The DFT code's search for lower electronic states ran on each final structure, on the coarser mesh, and included magnetic ones. PBEsol and RPBE repeated the main sites as single points on r²SCAN's structures, at 330 and 330 eV. The structures were scaled by 0.990 for PBEsol and 1.018 for RPBE, which brings the pure host to that functional's own volume. There is no spin–orbit coupling, and no vibration or temperature. Neighbours are listed out to 3.56 Å, or to 1.22 times the nearest one's distance if that is more.", "known_errors": "These segregation energies haven't been checked against measurements. Wider or longer cells, or denser k-meshes, moved the energies of ten substitutional solutes in nonmagnetic elemental metals by 0.005 eV (5%) on average, and at most by 0.02. Larger cells weren't tried in compounds. A search with three times the starts and no symmetry changed one of 13 cases drawn at random, none of them an interstitial, by over 0.01 eV. That was Ni in TiN, by 0.06, which can leave its site in several directions. A metal's expansion is an estimate, corrected by the finer mesh's stress and a guessed stiffness, and can differ by 0.05 Å from its relaxed structure's.", "segregation_energy_on_the_site_nearest_the_fault's_middle_eV": {"r2SCAN": -0.256, "PBEsol": -0.23, "RPBE": -0.215}, "agreement": "The methods agree on the sign. They span 0.041, or 18% of their mean size.", "sites": [{"height_ang": -1.23, "segregation_energy_eV": {"r2SCAN": -0.256, "PBEsol": -0.23, "RPBE": -0.215}, "r2SCAN": {"without_the_guest": {"neighbours_ang": "2 Au at 2.857, 6 Au at 2.916, 3 Au at 2.924, 1 Au at 3.462", "bader_charge_e": 0.0}, "neighbours_ang": "4 Au at 3.002, 2 Au at 3.029, 2 Au at 3.038, 1 Au at 3.093, 2 Au at 3.100, 1 Au at 3.314, 1 Au at 3.389", "move_off_the_site_ang": 0.12, "bader_charge_e": 1.66, "segregation_on_the_coarser_mesh_eV": -0.268}}, {"height_ang": -3.62, "segregation_energy_eV": {"r2SCAN": -0.073, "PBEsol": -0.064, "RPBE": -0.064}, "r2SCAN": {"without_the_guest": {"neighbours_ang": "9 Au at 2.916, 3 Au at 2.924", "bader_charge_e": 0.0}, "neighbours_ang": "4 Au at 2.998, 2 Au at 3.013, 2 Au at 3.031, 1 Au at 3.050, 2 Au at 3.069, 1 Au at 3.076", "move_off_the_site_ang": 0.08, "bader_charge_e": 1.65, "segregation_on_the_coarser_mesh_eV": -0.082}}, {"height_ang": -6.0, "segregation_energy_eV": {"r2SCAN": -0.01}, "r2SCAN": {"without_the_guest": {"neighbours_ang": "12 Au at 2.916", "bader_charge_e": 0.0}, "neighbours_ang": "6 Au at 3.001, 3 Au at 3.041, 3 Au at 3.048", "move_off_the_site_ang": 0.01, "bader_charge_e": 1.64, "segregation_on_the_coarser_mesh_eV": -0.009}}, {"height_ang": -8.38, "segregation_energy_eV": {"r2SCAN": 0.001}, "r2SCAN": {"without_the_guest": {"neighbours_ang": "12 Au at 2.916", "bader_charge_e": 0.0}, "neighbours_ang": "6 Au at 3.002, 6 Au at 3.044", "move_off_the_site_ang": 0.0, "bader_charge_e": 1.64, "segregation_on_the_coarser_mesh_eV": -0.006}}, {"height_ang": -10.76, "role": "the reference", "stands_at_eV": 0.0, "r2SCAN": {"without_the_guest": {"neighbours_ang": "12 Au at 2.917", "bader_charge_e": 0.0}, "neighbours_ang": "6 Au at 3.002, 6 Au at 3.045", "move_off_the_site_ang": 0.0, "bader_charge_e": 1.64}}], "change_in_the_fault's_energy_for_each_percent_of_those_sites_mJ_per_m2": {"about": "It's an estimate for dilute guests spread at random, with no segregation. One part sums the energies on the 6 atomic planes of Au nearest the fault, and is uncertain by about 0.7, from the reference alone. The other is from the fault's own stress, as each per cent changes the lattice by +0.314%, taken as alike along all axes.", "r2SCAN": -7.0, "its_parts": {"from_the_sites": -14.7, "from_the_lattice": 7.8}}, "relaxation_volume_at_the_reference_from_the_cell's_pressure_r2SCAN_ang3": 16.6, "clean_fault_r2SCAN": {"energy_mJ_per_m2": 76.1, "expansion_along_the_normal_ang": 0.09, "volume_for_each_site_ang3": 17.62}, "perfect_crystal_r2SCAN": {"space_group": "Fm-3m (225)", "unstrained_cell_to_which_the_indices_refer": {"a_ang": 4.124, "b_ang": 4.124, "c_ang": 4.124, "alpha": 90.0, "beta": 90.0, "gamma": 90.0}, "bulk_modulus_at_fixed_shape_and_sites_GPa": 154}, "structures_r2SCAN": {"about": "The atoms are those nearest the guest, in Å from it, with z along the fault's normal.", "cell_ang": [[8.749, -5.051, 0.0], [0.0, 10.103, 0.0], [0.802, 0.463, 21.524]], "at_a_height_of_-1.23_ang": ["La 0.000 0.000 0.000", "Au 0.904 -1.345 2.527", "Au 1.581 -2.551 -0.078", "Au -0.713 1.456 2.527", "Au -1.419 2.645 -0.078", "Au -1.570 -2.587 -0.127", "Au -3.026 -0.066 -0.127", "Au 1.473 2.653 -0.158", "Au 3.034 -0.050 -0.158", "Au -1.485 -0.858 -2.574", "Au 1.506 -0.856 -2.570", "Au 0.012 1.733 -2.570", "Au -2.034 -1.174 2.338", "Au 2.182 1.260 2.267", "Au 0.014 -3.303 -2.484", "Au -2.853 1.664 -2.484", "Au 2.889 1.668 -2.528", "Au -0.642 -3.721 2.372", "Au -3.544 1.305 2.372", "Au 3.739 -1.228 2.352", "Au 0.806 3.852 2.352", "Au -0.644 -0.372 4.768", "Au 0.022 -4.954 -0.110", "Au -4.279 2.496 -0.110", "Au 4.309 2.488 -0.137", "Au 2.315 -3.815 2.379", "Au -2.146 3.913 2.379", "Au 2.967 -3.364 -2.529", "Au -1.430 4.251 -2.529", "Au -4.400 -0.862 -2.549"], "at_the_reference": ["La 0.000 0.000 0.000", "Au 1.500 -2.598 0.000", "Au -1.500 2.598 0.000", "Au 1.502 2.600 -0.001", "Au 3.003 0.001 -0.001", "Au -1.502 -2.600 0.001", "Au -3.003 -0.001 0.001", "Au 1.516 0.875 2.491", "Au -1.516 -0.875 -2.491", "Au 0.000 -1.751 2.491", "Au 1.516 -0.875 -2.491", "Au -1.516 0.875 2.491", "Au 0.000 1.751 -2.491", "Au -0.001 -3.324 -2.383", "Au 2.879 -1.661 2.383", "Au -2.879 1.661 -2.383", "Au 0.001 3.324 2.383", "Au 2.879 1.662 -2.384", "Au -2.879 -1.662 2.384", "Au -4.375 -2.526 0.000", "Au 0.000 -5.051 0.000", "Au -4.375 2.526 0.000", "Au 2.952 3.380 2.412", "Au -4.404 -0.867 -2.412", "Au 4.404 0.867 2.412", "Au -2.952 -3.380 -2.412", "Au 1.451 -4.248 2.413", "Au 2.953 -3.380 -2.413", "Au -2.953 3.380 2.413", "Au -1.451 4.248 -2.413"]}, "run_times": ["r²SCAN relaxation of the perfect crystal, in the DFT code (1 atoms): 12 s on 8 vCPUs (AMD EPYC).", "r²SCAN single points of the perfect crystal, in the DFT code (9 atoms): 137 s on 8 vCPUs (AMD EPYC).", "r²SCAN relaxations and single points along a slip, in the DFT code, 2 runs (9 atoms): 99 to 1,285 s each on 16 vCPUs (AMD EPYC).", "a search of a guest's sites and forms on the learned potential PET-MAD (108 atoms): 32 s on 16 vCPUs (AMD EPYC).", "r²SCAN runs of the wide cell without a guest, in the DFT code, 2 runs (108 atoms): 160 to 742 s each on 16 vCPUs (AMD EPYC, Intel Xeon Platinum 8488C).", "r²SCAN relaxation and single point of a guest at one site, in the DFT code, 5 runs (108 atoms): 1,339 to 2,585 s each on 16 vCPUs (AMD EPYC, AMD EPYC 9755, Intel Xeon).", "PBEsol search for the perfect crystal's volume, in the DFT code (1 atoms): 5 s on 8 vCPUs (AMD EPYC).", "PBEsol single points on r²SCAN's structures, in the DFT code, 3 runs (108 atoms): 669 to 918 s each on 16 vCPUs (AMD EPYC 9755, Intel Xeon).", "RPBE search for the perfect crystal's volume, in the DFT code (1 atoms): 5 s on 8 vCPUs (AMD EPYC).", "RPBE single points on r²SCAN's structures, in the DFT code, 3 runs (108 atoms): 571 to 1,077 s each on 16 vCPUs (Intel Xeon, Intel Xeon Platinum 8488C)."]}